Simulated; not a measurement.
{"material": "Pnma Pd₃B(110) on R-3m B(01-12)", "family": "metals on semiconductors and insulators", "design": {"substrate": "B", "film": "Pd3B", "fit": 1}, "method": "One abrupt interface between two stoichiometric slabs in vacuum, at 0 K, with the film strained to the substrate. Indices are on the axes of each space group's standard setting. Each crystal was relaxed beforehand in r²SCAN+rVV10 in VASP. The learned potential PET-MAD ranked its faces and endings, and with D3 chose the arrangement, and but for magnetic metals and some other magnets set the film's thinning and inner displacements and each slab's far face, which DFT holds as they are. r²SCAN+rVV10 in our DFT code (PAW, 480 eV, dipole correction) relaxed up to 6 Å on each side of the interface, and the same atoms of each slab alone, for up to three pairs of endings. The values are those of the pair with the highest work of separation less the cost of its two cuts, which is the potential's less what the bare slabs gain in DFT. Band edges are those of the unstrained bulk crystals in HSE06, plus any spin–orbit shift from r²SCAN in VASP, lined up by the atoms' potentials in each slab's middle, and followed to the interface along any field there.", "check_against_measurements": {"summary": "The barriers were compared with published measurements on 249 pairs, whatever face was measured and with a pair's two barriers related by its measured gap, and were 0.45 eV off for electrons and 0.53 for holes (root mean square), with the largest misses on wide gaps. Their differences between two substrates under one metal beat predicting none, though for electrons only narrowly without the gaps of over 5 eV, but those between two metals on one substrate didn't: they were 0.44 eV off against 0.38, though 70% of those measured at 0.2 eV or more had the right sign. The works were compared with those of 62 pairs, mostly from liquid drops on ceramics or glass and then raised by 28% (the median by which the solid metals' calculated surface energies exceed their liquids' measured surface tensions), and were 0.76 J/m² too high on average, most of all on nitrides, SiC and diamond, and their differences were worse than predicting none (1.04 against 0.54 J/m²). The dipole is unchecked. Where two metals' barriers were calculated to differ by 0.65 eV or more, the measured difference was typically a third of that, so a ranking of metals is the calculation's, and may not hold in real contacts. The 25 electron barriers that were calculated at 0.6 eV or less, with 1.5 eV or more for holes, were 0.5 eV too low on average. About a fifth of the library was added after this comparison: most of its magnets, ordered alloys and semimetals, every crystal of over 24 atoms, and those with Pr, Nd or a noble gas. Eleven electron barriers with those metals, seven of them Cr's, were then 0.77 eV off, or 0.43 without Cr on BN, which was 2.2 eV too low. Three more were stopped unfinished.", "properties": {"electron barrier": {"bar": "missed, with an error in a change of substrate of 0.63 eV, against a bar of 0.40 and 1.31 for predicting no change", "least_change_taken_as_resolved": "0.65 eV"}, "hole barrier": {"bar": "missed, with an error in a change of substrate of 0.80 eV, against a bar of 0.40 and 1.71 for predicting no change", "least_change_taken_as_resolved": "0.8 eV"}}, "failed": {"a barrier's change between two metals on one substrate": "an error of 0.44 eV, against a bar of 0.40 and 0.38 for predicting no change", "work of separation": "an error in a change of 1.04 J/m², against a bar of 0.45 and 0.54 for predicting no change"}}, "known_limit": "Against measurements of liquid metals on crystals with a gap, this method's works of separation did worse than predicting no change. They are those of ideal, clean faces, and can be many times the measured ones, above all on diamond, SiC and nitrides. Our DFT code often warns that a k-mesh, which is shifted off Γ, lacks the crystal's symmetry. For 107 bulk crystals with that warning, the HSE06 gaps were within 0.1 eV of VASP's. Its effect on the slabs is untested.", "warnings": ["Nothing tests how far the two crystals would react in time, or whether this interface could be grown. Other faces, endings or oxygen contents can give very different values."], "substrate": {"formula": "B", "space_group": "R-3m", "lattice_lengths_A": [4.896, 4.896, 12.508], "face": "(01-12)", "cells_in_the_ending": 1, "outer_planes_before_relaxing": "B, B₂ at 0.4 Å, B₂ at 1.0 Å, B₂ at 1.6 Å", "hse06_gap_eV": 2.05, "r2scan_rvv10_gap_without_spin_orbit_coupling_eV": 1.59, "spin_orbit_coupling_included": false, "bare_ionisation_energy_eV": 5.42, "bare_electron_affinity_eV": 3.37}, "film": {"formula": "Pd3B", "space_group": "Pnma", "lattice_lengths_A": [5.474, 7.608, 4.852], "face": "(110)", "cells_in_the_ending": 1, "outer_planes_before_relaxing": "PdB, Pd₃ at 0.6 Å, Pd at 0.8 Å, PdB at 1.2 Å", "on_the_relaxed_bare_face": "each element's outermost atom lies at a depth of 0.0 Å for Pd and 0.3 Å for B", "note": "The lattice lengths are the unstrained crystal's, and the bare levels the strained film's.", "bare_work_function_eV": 4.84}, "fit": "1 cell of Pd₃B(110) on 2 of B(01-12), with [001] along [01-1-1], in 49.3 Å² and 168 atoms; the film is strained by +4.5% and +3.8% in the plane and −4.2% along its normal", "values": {"electron_barrier_eV": 1.6, "hole_barrier_eV": 0.46, "work_of_separation_J_per_m2": 3.41, "shortest_distance_across_A": 1.74, "interface_dipole_eV": -0.13}, "standard_errors": {"work_of_separation_J_per_m2": 0.02, "electron_barrier_eV": 0.06, "hole_barrier_eV": 0.06, "interface_dipole_eV": 0.08, "shortest_distance_across_A": 0.01}, "definitions": {"electron_barrier_eV": "The substrate's conduction edge less the Fermi level.", "hole_barrier_eV": "The Fermi level less the substrate's valence edge.", "work_of_separation_J_per_m2": "The energy to part the interface into two relaxed slabs, with the film still strained.", "shortest_distance_across_A": "The shortest distance between an atom of the substrate and one of the film.", "interface_dipole_eV": "How far joining raises the film's levels against the substrate's, from where a common vacuum level puts them.", "standard_errors": "Rough allowances for tied endings, a field in a slab, charge in r²SCAN's bands or a semimetal's gap on the k-mesh. They aren't statistical, and leave out the method's own error."}, "search": ["the learned potential PET-MAD, with D3's dispersion, relaxed 48 placings of 3 pairs of endings, and has a work of separation of 3.70 J/m² for this one", "B ends, before relaxing and in one cell of its face, in B, B₂ at 0.4 Å, B₂ at 1.0 Å, B₂ at 1.6 Å", "Pd₃B ends, before relaxing and in one cell of its face, in PdB, Pd₃ at 0.6 Å, Pd at 0.8 Å, PdB at 1.2 Å"], "other_endings": ["in the same DFT with Pd₃B ending in Pd, PdB at 1.0 Å, Pd₃ at 1.5 Å, Pd at 1.8 Å, which ranks 0.01 J/m² behind: electron barrier 1.71 eV, hole barrier 0.34 eV, dipole −0.29 eV and work of separation 3.45 J/m², with a bare work function of 4.79 eV for Pd₃B and B–B nearest across (its joined cell's furthest atom, of B, moved 1.05 Å; less sure, for charge in r²SCAN's own bands and the start of a reaction or of mixing)", "in the same DFT with Pd₃B ending in B, Pd₃ at 0.4 Å, Pd at 0.7 Å, PdB at 1.1 Å, which ranks 0.32 J/m² behind: electron barrier 1.65 eV, hole barrier 0.40 eV, dipole −0.36 eV and work of separation 3.12 J/m², with a bare work function of 4.66 eV for Pd₃B and B–B nearest across (its joined cell's furthest atom, of B, moved 0.81 Å; less sure, for a rearranged bare slab)", "another pair of endings ties with the first, in this ranking or in the potential's alone, so its values could have come first"], "bonding": "shortest distance across 1.74 Å (B–B, the film's atom first); contacts within 1.17 times their covalent radii and 0.7 Å of both atoms' shortest: B–B 4.1 per nm² at 1.74–1.83 Å, Pd–B 26.4 per nm² at 2.10–2.53 Å", "structure": {"cell_A": [[0.0, 5.037, 0.0], [-9.792, 0.0, 0.0], [0.0, 0.0, 43.2]], "symbols": "B B B B B B B B B B B B B B B B B B B B B B B B B B B B B B B B B B B B B B B B B B B B B B B B B B B B B B B B B B B B B B B B B B B B B B B B B B B B B B B B B B B B B B B B B B B B B B B B B B B B B B B B B B B B B B B B B B B B B B B B Pd B Pd Pd Pd Pd B Pd Pd B Pd Pd Pd Pd B Pd Pd B Pd Pd Pd Pd B Pd Pd B Pd Pd Pd Pd B Pd Pd B Pd Pd Pd Pd B Pd Pd B Pd Pd Pd Pd B Pd", "substrate_atoms": 120, "positions_from_the_learned_potential_A": [[-2.45, 2.43, 6.92], [-1.64, 3.79, 7.26], [-3.26, 3.79, 7.27], [-0.88, 2.33, 7.81], [-4.01, 2.33, 7.81], [-2.45, 1.38, 8.26], [-2.45, 4.8, 8.37], [-3.91, 3.83, 8.86], [-0.98, 3.83, 8.86], [-3.31, 2.27, 9.48], [-1.58, 2.27, 9.48], [-2.45, 3.78, 9.87], [-0.0, 4.81, 10.25], [-4.02, 1.28, 10.63], [-0.87, 1.28, 10.63], [-3.45, 4.74, 11.28], [-1.44, 4.74, 11.28], [-4.9, 3.77, 11.73], [-0.0, 2.11, 11.87], [-1.44, 1.14, 12.32], [-3.45, 1.14, 12.32], [-0.87, 4.61, 12.98], [-4.03, 4.61, 12.98], [-0.0, 1.1, 13.35], [-2.45, 2.11, 13.76], [-1.58, 3.64, 14.13], [-3.32, 3.64, 14.13], [-1.0, 2.08, 14.79], [-3.89, 2.08, 14.79], [-2.45, 1.11, 15.24], [-2.45, 4.49, 15.38], [-3.89, 3.52, 15.83], [-1.0, 3.52, 15.83], [-3.32, 1.95, 16.49], [-1.58, 1.95, 16.49], [-2.45, 3.48, 16.86], [-0.0, 4.49, 17.27], [-4.03, 0.98, 17.64], [-0.87, 0.98, 17.64], [-3.45, 4.46, 18.3], [-1.44, 4.46, 18.3], [-4.9, 3.49, 18.75], [-0.0, 1.83, 18.89], [-1.44, 0.85, 19.33], [-3.46, 0.86, 19.32], [-0.88, 4.31, 19.99], [-4.02, 4.31, 19.98], [-0.01, 0.79, 20.38], [-2.44, 1.79, 20.75], [-1.59, 3.3, 21.14], [-3.31, 3.3, 21.1], [-1.0, 1.72, 21.82], [-3.89, 1.73, 21.75], [-2.48, 0.76, 22.27], [-2.48, 4.14, 22.38], [-4.01, 3.23, 22.75], [-0.97, 3.2, 22.79], [-3.38, 1.68, 23.44], [-1.61, 1.63, 23.5], [-2.51, 3.14, 23.9], [-7.34, 2.43, 6.92], [-6.53, 3.79, 7.26], [-8.15, 3.79, 7.27], [-5.78, 2.33, 7.81], [-8.91, 2.33, 7.81], [-7.34, 1.38, 8.26], [-7.34, 4.8, 8.37], [-8.81, 3.83, 8.86], [-5.88, 3.83, 8.86], [-8.21, 2.27, 9.48], [-6.48, 2.27, 9.48], [-7.34, 3.78, 9.87], [-4.9, 4.81, 10.25], [-8.92, 1.28, 10.63], [-5.77, 1.28, 10.63], [-8.35, 4.74, 11.28], [-6.34, 4.74, 11.28], [-9.79, 3.77, 11.73], [-4.9, 2.11, 11.87], [-6.34, 1.14, 12.32], [-8.35, 1.14, 12.32], [-5.77, 4.61, 12.98], [-8.92, 4.61, 12.98], [-4.9, 1.1, 13.35], [-7.34, 2.11, 13.76], [-6.47, 3.64, 14.13], [-8.22, 3.64, 14.13], [-5.9, 2.08, 14.79], [-8.79, 2.08, 14.79], [-7.34, 1.11, 15.24], [-7.34, 4.49, 15.38], [-8.79, 3.52, 15.83], [-5.9, 3.52, 15.83], [-8.22, 1.95, 16.49], [-6.47, 1.95, 16.49], [-7.34, 3.48, 16.86], [-4.9, 4.49, 17.27], [-8.92, 0.98, 17.64], [-5.77, 0.98, 17.64], [-8.35, 4.46, 18.3], [-6.34, 4.46, 18.3], [-9.79, 3.49, 18.75], [-4.9, 1.83, 18.89], [-6.34, 0.86, 19.32], [-8.36, 0.86, 19.33], [-5.77, 4.33, 19.96], [-8.93, 4.33, 19.98], [-4.9, 0.79, 20.36], [-7.36, 1.82, 20.73], [-6.49, 3.33, 21.07], [-8.21, 3.33, 21.1], [-5.9, 1.77, 21.72], [-8.78, 1.79, 21.82], [-7.31, 0.83, 22.25], [-7.32, 4.22, 22.31], [-8.83, 3.3, 22.79], [-5.78, 3.27, 22.71], [-8.17, 1.75, 23.51], [-6.41, 1.77, 23.4], [-7.25, 3.27, 23.72], [-2.75, 2.36, 36.28], [-4.34, 1.19, 35.92], [-9.63, 1.82, 35.94], [-7.92, 4.26, 35.76], [-6.38, 1.78, 35.81], [-4.85, 4.27, 35.66], [-0.08, 3.69, 35.23], [-1.99, 4.95, 35.28], [-4.26, 2.0, 34.08], [-6.25, 3.23, 34.27], [-1.43, 2.63, 33.82], [-9.56, 0.06, 33.69], [-8.2, 2.54, 33.69], [-6.55, 0.17, 33.49], [-1.85, 0.62, 33.27], [-3.72, 4.49, 33.04], [-5.97, 2.67, 32.15], [-7.77, 1.27, 32.02], [-3.02, 1.83, 31.68], [-1.44, 4.42, 31.57], [-0.05, 1.9, 31.53], [-8.24, 4.32, 31.36], [-3.51, 3.83, 31.05], [-5.41, 0.12, 30.92], [-7.55, 1.89, 30.04], [-9.44, 3.22, 29.91], [-4.72, 2.73, 29.61], [-3.11, 0.12, 29.4], [-1.77, 2.63, 29.39], [-0.11, 0.2, 29.26], [-5.13, 0.69, 28.91], [-7.06, 4.4, 28.84], [-9.29, 2.63, 27.95], [-1.32, 1.29, 27.79], [-6.28, 1.75, 27.47], [-4.77, 4.3, 27.25], [-3.35, 1.82, 27.15], [-1.69, 4.31, 27.1], [-6.81, 3.93, 26.88], [-8.71, 0.19, 26.73], [-1.03, 1.94, 25.67], [-2.86, 3.28, 25.72], [-8.05, 2.81, 25.59], [-6.51, 4.99, 25.02], [-4.97, 2.29, 24.94], [-3.69, 4.99, 24.82], [-8.92, 0.97, 24.84], [-0.5, 4.63, 24.38]], "relaxed_positions_A": [[-2.45, 2.43, 6.92], [-1.64, 3.79, 7.26], [-3.26, 3.79, 7.27], [-0.88, 2.33, 7.81], [-4.01, 2.33, 7.81], [-2.45, 1.38, 8.26], [-2.45, 4.8, 8.37], [-3.91, 3.83, 8.86], [-0.98, 3.83, 8.86], [-3.31, 2.27, 9.48], [-1.58, 2.27, 9.48], [-2.45, 3.78, 9.87], [-0.0, 4.81, 10.25], [-4.02, 1.28, 10.63], [-0.87, 1.28, 10.63], [-3.45, 4.74, 11.28], [-1.44, 4.74, 11.28], [-4.9, 3.77, 11.73], [0.0, 2.11, 11.87], [-1.44, 1.14, 12.32], [-3.45, 1.14, 12.32], [-0.87, 4.61, 12.98], [-4.03, 4.61, 12.98], [0.0, 1.1, 13.35], [-2.45, 2.11, 13.76], [-1.58, 3.64, 14.13], [-3.32, 3.64, 14.13], [-1.0, 2.08, 14.79], [-3.89, 2.08, 14.79], [-2.45, 1.11, 15.24], [-2.45, 4.49, 15.38], [-3.89, 3.52, 15.83], [-1.0, 3.52, 15.83], [-3.32, 1.95, 16.49], [-1.58, 1.95, 16.49], [-2.45, 3.48, 16.86], [0.0, 4.49, 17.27], [-4.03, 0.98, 17.64], [-0.87, 0.98, 17.64], [-3.45, 4.46, 18.3], [-1.44, 4.46, 18.3], [-4.9, 3.49, 18.75], [0.0, 1.83, 18.89], [-1.44, 0.86, 19.34], [-3.45, 0.86, 19.33], [-0.87, 4.33, 20.0], [-4.02, 4.33, 19.99], [0.0, 0.82, 20.38], [-2.44, 1.83, 20.78], [-1.58, 3.35, 21.16], [-3.3, 3.35, 21.13], [-1.0, 1.8, 21.84], [-3.9, 1.79, 21.77], [-2.47, 0.82, 22.28], [-2.46, 4.2, 22.41], [-3.99, 3.27, 22.78], [-0.93, 3.27, 22.84], [-3.37, 1.74, 23.44], [-1.62, 1.72, 23.52], [-2.53, 3.22, 23.91], [-7.34, 2.43, 6.92], [-6.53, 3.79, 7.26], [-8.15, 3.79, 7.27], [-5.78, 2.33, 7.81], [-8.91, 2.33, 7.81], [-7.34, 1.38, 8.26], [-7.34, 4.8, 8.37], [-8.81, 3.83, 8.86], [-5.88, 3.83, 8.86], [-8.21, 2.27, 9.48], [-6.48, 2.27, 9.48], [-7.34, 3.78, 9.87], [-4.9, 4.81, 10.25], [-8.92, 1.28, 10.63], [-5.77, 1.28, 10.63], [-8.35, 4.74, 11.28], [-6.34, 4.74, 11.28], [-9.79, 3.77, 11.73], [-4.9, 2.11, 11.87], [-6.34, 1.14, 12.32], [-8.35, 1.14, 12.32], [-5.77, 4.61, 12.98], [-8.92, 4.61, 12.98], [-4.9, 1.1, 13.35], [-7.34, 2.11, 13.76], [-6.47, 3.64, 14.13], [-8.22, 3.64, 14.13], [-5.9, 2.08, 14.79], [-8.79, 2.08, 14.79], [-7.34, 1.11, 15.24], [-7.34, 4.49, 15.38], [-8.79, 3.52, 15.83], [-5.9, 3.52, 15.83], [-8.22, 1.95, 16.49], [-6.47, 1.95, 16.49], [-7.34, 3.48, 16.86], [-4.9, 4.49, 17.27], [-8.92, 0.98, 17.64], [-5.77, 0.98, 17.64], [-8.35, 4.46, 18.3], [-6.34, 4.46, 18.3], [-9.79, 3.49, 18.75], [-4.9, 1.83, 18.89], [-6.34, 0.86, 19.34], [-8.35, 0.86, 19.35], [-5.76, 4.34, 19.98], [-8.92, 4.33, 20.0], [-4.89, 0.82, 20.36], [-7.35, 1.85, 20.79], [-6.48, 3.38, 21.12], [-8.21, 3.36, 21.14], [-5.89, 1.81, 21.79], [-8.77, 1.81, 21.85], [-7.32, 0.86, 22.29], [-7.33, 4.26, 22.36], [-8.86, 3.32, 22.82], [-5.78, 3.32, 22.77], [-8.17, 1.8, 23.56], [-6.42, 1.82, 23.48], [-7.26, 3.35, 23.8], [-3.14, 2.86, 36.35], [-4.72, 1.69, 35.99], [-10.02, 2.32, 36.01], [-8.3, 4.76, 35.83], [-6.76, 2.28, 35.88], [-5.23, 4.77, 35.73], [-0.47, 4.19, 35.3], [-2.37, 5.45, 35.35], [-4.65, 2.49, 34.15], [-6.64, 3.73, 34.33], [-1.81, 3.13, 33.89], [-9.95, 0.56, 33.76], [-8.59, 3.03, 33.75], [-6.94, 0.67, 33.56], [-2.24, 1.12, 33.34], [-4.11, 4.99, 33.11], [-6.35, 3.17, 32.22], [-8.15, 1.77, 32.09], [-3.41, 2.33, 31.75], [-1.82, 4.91, 31.64], [-0.44, 2.39, 31.6], [-8.62, 4.81, 31.43], [-3.9, 4.33, 31.12], [-5.8, 0.62, 30.99], [-7.93, 2.39, 30.11], [-9.83, 3.71, 29.98], [-5.1, 3.23, 29.67], [-3.51, 0.62, 29.46], [-2.13, 3.14, 29.45], [-0.53, 0.69, 29.34], [-5.55, 1.21, 28.97], [-7.47, 4.9, 28.94], [-9.63, 3.08, 28.02], [-1.74, 1.74, 27.87], [-6.72, 2.24, 27.48], [-5.25, 4.83, 27.37], [-3.75, 2.41, 27.26], [-2.15, 4.77, 27.16], [-7.3, 4.27, 27.0], [-9.12, 0.57, 26.83], [-1.41, 2.31, 25.81], [-3.13, 3.72, 25.57], [-8.48, 3.21, 25.52], [-6.92, 5.46, 25.15], [-5.3, 3.03, 25.06], [-3.99, 5.63, 25.09], [-9.1, 1.15, 24.89], [-0.88, 4.94, 24.57]], "largest_force_eV_per_A": 0.038}, "run_times": ["structure search with the learned potential PET-MAD and D3 (168 atoms): 542 s on 16 vCPUs (AMD EPYC).", "r²SCAN+rVV10 potentials and edges of a bulk crystal in our DFT code (12 atoms): 4 s on 16 vCPUs (AMD EPYC).", "HSE06 band edges of a bulk crystal in our DFT code (12 atoms): 7 s on 16 vCPUs (Intel Xeon).", "r²SCAN+rVV10 relaxation of a slab in our DFT code, 8 runs (48 to 168 atoms): 49 to 786 s each on 16 vCPUs (AMD EPYC, Intel Xeon).", "r²SCAN+rVV10 single point of a slab in our DFT code, 7 runs (48 to 168 atoms): 64 to 228 s each on 16 vCPUs (AMD EPYC, Intel Xeon)."]}